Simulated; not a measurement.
{"formula": "Gd8Sn3O8", "space_group": "C2/m", "property": "lattice thermal conductivity", "of": {"temperature_K": 300}, "method": {"name": "harmonic phonons by finite displacements in r²SCAN", "program": "Our DFT code for the forces and phonopy 4.13 for the interpolation, with our own scripts for the force constants and sums", "known_error": "In our tests of r²SCAN, 11 of 136 crystals with a measured structure had an imaginary mode, and in 7 crystals whose lowest mode was at 20i to 73i cm⁻¹, VASP's lay within 9 cm⁻¹ of it."}, "notes": ["The electrons are smeared by 0.15 eV, which weakens any anomaly that comes from the Fermi surface.", "The k-points can move a metal's low modes far: in our tests a denser mesh raised one by half in one metal, and made a large imaginary one real in another.", "Wavevectors q are in the reciprocal axes of the conventional cell.", "The values leave out spin–orbit coupling.", "The remaining notes are on the crystal's structure and ground state.", "Without a U, r²SCAN can turn an insulating oxide or halide with moments into a metal.", "r²SCAN can choose the wrong magnetic order in a metal."], "caution": "Some of these results are doubtful; see the notes after them.", "values": {"conductivity_W_per_m_K": null}, "structure": {"cell": {"a": 14.07, "b": 3.809, "c": 14.999, "beta": 111.19}, "sites": [["Gd", "4i", 0.1214, 0, 0.6476], ["Gd", "4i", 0.2815, 0, 0.9137], ["Gd", "4i", 0.3556, 0, 0.5762], ["Gd", "4i", 0.4483, 0, 0.1782], ["Sn", "2a", 0, 0, 0], ["Sn", "4i", 0.1619, 0, 0.2499], ["O", "4i", 0.1213, 0, 0.7939], ["O", "4i", 0.1685, 0, 0.5118], ["O", "4i", 0.2946, 0, 0.0677], ["O", "4i", 0.471, 0, 0.3672]], "relaxed_in": "r²SCAN", "starting_structure": "a guess, made by putting other elements into another crystal's structure, and relaxing or resizing it with learned potentials"}, "ground_state": {"method": "r²SCAN", "program": "our DFT code", "energy_above_hull_meV_per_atom": 0, "magnetic_order": "antiferromagnetic", "kind_of_order_is_decided_in_this_method": false}, "notes_on_the_results": {"notes": ["No conductivity was calculated, since the Boltzmann equation needs every phonon to be real.", "The imaginary modes weren't calculated again with more k-points, although too few can make one where the bands are steep.", "There are imaginary modes at 2 of the 6 wavevectors that were calculated. The lowest calculated mode is 31i cm⁻¹ at q = (1, 0, 1/2). It has 68% of its kinetic energy on Sn and 29% on Gd. Sn moves furthest. So in r²SCAN the crystal would distort at 0 K, but that functional can invent such a mode in a magnetic metal. In our test it gave a stable ferromagnet (hcp Co) a mode of about 250i cm⁻¹ in two codes, where PBEsol has a real one at 266 cm⁻¹.", "The remaining notes are on the crystal's structure and ground state.", "The magnetic order is undecided, since the lowest states are too close to rank with confidence."]}, "run_times": {"this_property": ["Our DFT code, r²SCAN single point, 164 runs (spin-polarised): from 1.7 min (19 atoms, 168 k-points) to 9.7 min (38 atoms, 84 k-points) on 16 vCPUs (AMD EPYC), summing to 13 h.", "phonopy, phonon spectrum and thermal properties from given force constants (19 atoms): 3 s on 4 vCPUs (Intel Xeon).", "phonopy, phonon density of states from given force constants (19 atoms): 2 s on 4 vCPUs (Intel Xeon).", "Together these used 212 vCPU-hours."]}}